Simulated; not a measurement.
{"series": "O replaced by 2 F (1/3 for each (1×1) cell), on bare (-111) faces of the class: oxide", "what_changes": "the material, and with it the slab's cell and thickness", "about": "These values are gathered from the members' own records, and the series may have further members that aren't given here. A pair of members is compared in the methods that have both. The methods disagree on it if two put it in opposite orders, each by more than any stated margin, and it's otherwise too close to tell if one is within that margin. Signs are counted likewise. A percentage is null where the mean size is within the margin. Agreement between methods doesn't show that they're right.", "quantities": [{"quantity": "the mean energy of O(surface) + 2 HF(g) → 2 F(surface) + H₂O(g), in eV", "methods_and_checks": ["r²SCAN+rVV10, on the lowest structures that a search on learned potentials and DFT's relaxations found. A mean or a change counts from the starting surface. RPBE, rev-vdW-DF2 and HSE06 are single points on the r²SCAN+rVV10 structures and lattice, and of those only rev-vdW-DF2 has dispersion. The cell keeps the untreated lattice, so a modified layer can be strained. Energies have no zero-point, thermal or spin–orbit terms, and none is a barrier. These values haven't been checked against measurements."], "members": [{"member": "bare monoclinic HfO₂(-111), at 0.8 per nm²", "note": "The added atoms lie on the surface, and break none of its back bonds.", "r²SCAN+rVV10": -2.7, "RPBE": -1.92, "rev-vdW-DF2": -2.37, "HSE06": -2.33}, {"member": "bare monoclinic ZrO₂(-111), at 0.8 per nm²", "note": "The added atoms lie on the surface, and break none of its back bonds.", "r²SCAN+rVV10": -2.67, "RPBE": -1.88, "rev-vdW-DF2": -2.36, "HSE06": -2.28}], "agreement": {"margin": 0.03, "all methods": {"on_each_member's_sign": {"agree": 2, "disagree": 0}, "on_each_pair's_order": {"agree": 0, "disagree": 0, "too_close_to_tell": 1}}, "RPBE against r²SCAN+rVV10": {"on_each_member's_sign": {"agree": 2, "disagree": 0}, "on_each_pair's_order": {"agree": 0, "disagree": 0, "too_close_to_tell": 1}, "mean_difference": 0.785, "mean_absolute_difference_as_percent_of_the_mean_size": 29.2, "mean_absolute_difference_in_changes_between_members_as_percent_of_their_mean_size": 33.3}, "rev-vdW-DF2 against r²SCAN+rVV10": {"on_each_member's_sign": {"agree": 2, "disagree": 0}, "on_each_pair's_order": {"agree": 0, "disagree": 0, "too_close_to_tell": 1}, "mean_difference": 0.32, "mean_absolute_difference_as_percent_of_the_mean_size": 11.9, "mean_absolute_difference_in_changes_between_members_as_percent_of_their_mean_size": 66.7}, "HSE06 against r²SCAN+rVV10": {"on_each_member's_sign": {"agree": 2, "disagree": 0}, "on_each_pair's_order": {"agree": 0, "disagree": 0, "too_close_to_tell": 1}, "mean_difference": 0.38, "mean_absolute_difference_as_percent_of_the_mean_size": 14.2, "mean_absolute_difference_in_changes_between_members_as_percent_of_their_mean_size": 66.7}}}, {"quantity": "the rise of the vacuum level over the slab's inside, in eV", "methods_and_checks": ["r²SCAN+rVV10, on the lowest structures that a search on learned potentials and DFT's relaxations found. A mean or a change counts from the starting surface. RPBE, rev-vdW-DF2 and HSE06 are single points on the r²SCAN+rVV10 structures and lattice, and of those only rev-vdW-DF2 has dispersion. The cell keeps the untreated lattice, so a modified layer can be strained. Energies have no zero-point, thermal or spin–orbit terms, and none is a barrier. These values haven't been checked against measurements."], "members": [{"member": "bare monoclinic HfO₂(-111), at 0.8 per nm²", "r²SCAN+rVV10": 0.05, "RPBE": 0.06, "rev-vdW-DF2": 0.05, "HSE06": 0.05}, {"member": "bare monoclinic ZrO₂(-111), at 0.8 per nm²", "r²SCAN+rVV10": 0.07, "RPBE": 0.08, "rev-vdW-DF2": 0.07, "HSE06": 0.07}], "agreement": {"margin": 0.03, "all methods": {"on_each_member's_sign": {"agree": 2, "disagree": 0}, "on_each_pair's_order": {"agree": 0, "disagree": 0, "too_close_to_tell": 1}}, "RPBE against r²SCAN+rVV10": {"on_each_member's_sign": {"agree": 2, "disagree": 0}, "on_each_pair's_order": {"agree": 0, "disagree": 0, "too_close_to_tell": 1}, "mean_difference": 0.01, "mean_absolute_difference_as_percent_of_the_mean_size": 16.7, "mean_absolute_difference_in_changes_between_members_as_percent_of_their_mean_size": null}, "rev-vdW-DF2 against r²SCAN+rVV10": {"on_each_member's_sign": {"agree": 2, "disagree": 0}, "on_each_pair's_order": {"agree": 0, "disagree": 0, "too_close_to_tell": 1}, "mean_difference": 0.0, "mean_absolute_difference_as_percent_of_the_mean_size": 0.0, "mean_absolute_difference_in_changes_between_members_as_percent_of_their_mean_size": null}, "HSE06 against r²SCAN+rVV10": {"on_each_member's_sign": {"agree": 2, "disagree": 0}, "on_each_pair's_order": {"agree": 0, "disagree": 0, "too_close_to_tell": 1}, "mean_difference": 0.0, "mean_absolute_difference_as_percent_of_the_mean_size": 0.0, "mean_absolute_difference_in_changes_between_members_as_percent_of_their_mean_size": null}}}]}